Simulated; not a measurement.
{"formula": "Fr5AgO2Te", "space_group": "P4/mmm", "property": "relaxed structure and formation energy", "method": {"name": "r²SCAN+rVV10", "program": "our DFT code", "known_error": "On compounds with a large volume per atom in our tests, it missed measured formation enthalpies by 0.06 eV per atom and volumes by 1.7% on average."}, "notes": ["A learned potential took the relaxation's first steps, and DFT finished it. No distortion of lower symmetry was looked for, except any that an order of spins or orbitals brings, so the crystal may be unstable against one.", "The values with spin–orbit coupling rest on a further run, with no atom moved. All the others leave it out. In our tests on six compounds, our DFT code and VASP differed by 0.01 eV per atom on average in the coupling's effect on the formation energy.", "The hull is built from a list of measured and predicted phases of these elements, in the same method. Most of those were relaxed by a learned potential and then loosely by DFT, which in a few left the potential's cell as it was.", "A label such as Fr1 counts that element's sites, in the structure's order.", "Our list of phases has no other structure of this formula, so none was compared.", "Nearly all the compounds of Fr from which the hull is built are copies of like elements' compounds, so a missing competing phase is likelier than usual.", "Francium has no stable isotope, so this crystal is radioactive.", "r²SCAN+rVV10 puts Cu's and Ag's filled d levels too high, so such a compound's gap is typically 0.6 to 1.1 eV too narrow, and can close."], "structure": {"cell": {"a": 6.039, "c": 9.945}, "sites": [["Fr", "1a", 0, 0, 0], ["Fr", "4i", 0, 0.5, 0.2688], ["Ag", "1b", 0, 0, 0.5], ["O", "2g", 0, 0, 0.298], ["Te", "1c", 0.5, 0.5, 0]], "relaxed_in": "r²SCAN+rVV10", "before_relaxation": {"source": "a guess, made by putting other elements into another crystal's structure, with its cell estimated from like compounds, by learned potentials and a fit to DFT's volumes", "space_group": "P4/mmm", "cell": {"a": 6.119, "c": 10.101}, "sites": [["Fr", "1a", 0, 0, 0], ["Fr", "4i", 0, 0.5, 0.2659], ["Ag", "1b", 0, 0, 0.5], ["O", "2g", 0, 0, 0.2964], ["Te", "1c", 0.5, 0.5, 0]]}}, "values": {"formation_energy_eV_per_atom": -1.071, "energy_above_hull_meV_per_atom": 27, "band_gap_eV": 0.86, "gap_is_direct": false, "least_direct_gap_eV": 0.88, "density_g_per_cm3": 6.33, "volume_Å3_per_atom": 40.29, "magnetic_order": "none", "formation_energy_with_spin_orbit_eV_per_atom": -1.081, "band_gap_with_spin_orbit_eV": 0.87, "least_direct_gap_with_spin_orbit_eV": 0.89, "dimensions_of_bonding": 3, "is_polar": false, "nearest_neighbours_Å": {"Ag–O": 2.01, "Fr–O": 2.96, "Fr–Te": 4.03}, "neighbours": {"Fr1": "2 O at 2.96 Å (180° apart), 8 Fr at 4.03 Å and 4 Te at 4.27 Å [FrO₂Te₄ octahedron, uneven bonds]", "Fr2": "2 O at 3.03 Å (169° apart), 2 Ag at 3.80 Å, 2 Fr at 4.03 Å and 2 Te at 4.03 Å", "Ag": "2 O at 2.01 Å (180° apart)", "O": "1 Ag at 2.01 Å and 5 Fr (1 at 2.96 and 4 at 3.03 Å) [OAgFr₅ octahedron, angles 84 to 96°]", "Te": "12 Fr (8 at 4.03 and 4 at 4.27 Å) [TeFr₁₂ cuboctahedron]"}, "lowest_mixture_of_other_formulas": [{"formula": "Fr6OTe2", "space_group": "P-3m1", "share_of_atoms": 0.438, "formation_energy_eV_per_atom": -1.196, "structure_is_by_analogy": true}, {"formula": "Fr2O", "space_group": "R-3m", "share_of_atoms": 0.271, "formation_energy_eV_per_atom": -1.147, "structure_is_by_analogy": true}, {"formula": "Fr6O6Te", "space_group": "R-3", "share_of_atoms": 0.181, "formation_energy_eV_per_atom": -1.463, "structure_is_by_analogy": true}, {"formula": "Ag", "share_of_atoms": 0.111}], "energy_above_that_mixture_meV_per_atom": 27}, "notes_on_the_results": {"notes": ["The formation energy is relative to bcc Fr (a calculated form, as the solid has never been made), fcc Ag, O₂ molecules and trigonal Te.", "The relaxed crystal is itself among the listed phases, one built by analogy with a form of Cs₅AgO₂Te.", "No moments survive from a start with parallel spins.", "The band gap is indirect, from Z to Γ. The least direct gap lies at Γ."]}, "run_times": {"relaxation_and_ground_state": ["The learned potential PET-MAD, first guess at the structure, which DFT may not use (9 atoms): 9 s on 4 vCPUs (Intel Xeon).", "Our DFT code, r²SCAN+rVV10 single point, 3 runs (9 atoms): from 32 s (36 k-points) to 65 s (36 k-points, spin-polarised) on 4 vCPUs (Intel Xeon), summing to 2.4 min.", "Our DFT code, r²SCAN+rVV10 relaxation, 2 runs (9 atoms): 21 s (100 k-points, 2 steps) and 62 s (75 k-points, 6 steps) on 16 vCPUs (Intel Xeon).", "Our DFT code, r²SCAN+rVV10 single point with band energies (9 atoms, 64 k-points, bands at 56 k-points): 22 s on 16 vCPUs (Intel Xeon).", "Our DFT code, r²SCAN+rVV10 single point with band energies (9 atoms, 64 k-points, bands at 15 k-points): 56 s on 4 vCPUs (Intel Xeon).", "Our DFT code, r²SCAN+rVV10+SOC single point with band energies (9 atoms, 36 k-points, bands at 10 k-points): 38 s on 16 vCPUs (AMD EPYC).", "Together these used 52 vCPU-minutes."]}}